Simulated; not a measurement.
{"formula": "Sr4GaNbO8", "space_group": "P2_1/c", "property": "orbital make-up of the electronic states", "method": {"name": "r²SCAN, with Löwdin's projections of the states", "program": "our DFT code", "known_error": "In our tests on 61 crystals, our DFT code and VASP agreed within 0.05 eV on a centre and 1 point on a share nine times in ten, but another choice of orbitals often changes a share by 10 to 60% of itself, and typically moves a centre by 0.1 eV, or by 0.3 for an early metal's d and 0.7 for a metal's p."}, "notes": ["Our DFT code projects the states on free atoms' orbitals, made orthogonal by Löwdin's method, and our own script averages over energy, so counts and shares are approximate.", "A shell's centre is the mean energy of the middle 80% of its filled states, over all its element's atoms, and its marks are the means around their 10% and 90% points. Its count includes its share of the bonds, so a formally empty shell has one too.", "What a shell has below the lowest energy that is counted, as in the 2s bands of N, O and F, is left out, so its count can be short.", "Energies are from the valence-band top, and states are counted down to −12 eV, or −17 for Ga 4s. A shell may have gaps between its marks, so its centre is a mean and needn't be a level. Weight in a distant band can pull a mark far out, and the centre too.", "The shares of the highest filled and the lowest empty state are means over any states that are degenerate with them. Those within 0.3 eV can differ, since a flatter band nearby can outweigh that state.", "The rest of the states lies in shells that aren't named, such as most elements' outer s, or in no orbital, as between the atoms. Most metals' empty p shells aren't projected on, so their neighbours' counts and shares take in part of that weight.", "The empty d shell of Sr is projected on for the shares, and not for the counts.", "The d shell of Sr is wide enough to take in part of the neighbours' states, so its weight in the filled states can be too high.", "The remaining notes are on the crystal's structure and ground state.", "In a wide-gap oxide of Ti, V, Nb, Ta, Mo or W, the gap in r²SCAN is typically 0 to 15% below the measured edge of absorption, by our tests."], "values": {"filled_shells": {"Ga 4s": {"electrons_per_atom": 0.5, "centre_eV": -4.64, "lower_mark_eV": -8.2, "upper_mark_eV": -3.2}, "Ga 4p": {"electrons_per_atom": 0.9, "centre_eV": -2.35, "lower_mark_eV": -4.3, "upper_mark_eV": -1.5}, "Nb 4d": {"electrons_per_atom": 2.6, "centre_eV": -3.33, "lower_mark_eV": -4.2, "upper_mark_eV": -2.3}, "O 2p": {"electrons_per_atom": 5.1, "centre_eV": -1.48, "lower_mark_eV": -3.6, "upper_mark_eV": -0.3}}, "shares_within_0.3_eV_of_the_valence_band_top_percent": {"O 2p": 94, "Sr 4d": 3, "the rest": 3}, "shares_within_0.3_eV_of_the_conduction_band_bottom_percent": {"Nb 4d": 70, "O 2p": 19, "Sr 4d": 7, "the rest": 4}, "shares_of_the_highest_filled_state_percent": {"O 2p": 96, "Sr 4d": 2, "the rest": 2}, "shares_of_the_lowest_empty_state_percent": {"Nb 4d": 71, "O 2p": 16, "Sr 4d": 8, "the rest": 4}}, "structure": {"cell": {"a": 7.213, "b": 5.822, "c": 19.943, "beta": 97.84}, "sites": [["Sr", "4e", 0.0025, 0.2488, 0.3629], ["Sr", "4e", 0.2054, 0.2224, 0.0468], ["Sr", "4e", 0.3591, 0.7156, 0.29], ["Sr", "4e", 0.4722, 0.7473, 0.0993], ["Ga", "4e", 0.2383, 0.7174, 0.9436], ["Nb", "4e", 0.1612, 0.2374, 0.2116], ["O", "4e", 0.0061, -0.0025, 0.2568], ["O", "4e", 0.0463, 0.6981, 0.373], ["O", "4e", 0.1601, 0.6997, 0.5252], ["O", "4e", 0.2538, 0.0979, 0.443], ["O", "4e", 0.2853, 0.0331, 0.6634], ["O", "4e", 0.2995, 0.5113, 0.6805], ["O", "4e", 0.3178, 0.2218, 0.7951], ["O", "4e", 0.4513, 0.6603, 0.4186]], "relaxed_in": "r²SCAN", "starting_structure": "a guess, made by putting other elements into another crystal's structure, and relaxing or resizing it with learned potentials"}, "ground_state": {"method": "r²SCAN", "program": "our DFT code", "energy_above_hull_meV_per_atom": 0, "magnetic_order": "none"}, "run_times": {"this_property": ["Our DFT code, r²SCAN single point with density of states, 2 runs (56 atoms, 60 k-points, 240-point k-mesh for the density of states): 2.9 to 5.3 min each on 16 vCPUs.", "Of these, the runs added for the analysis of the shells (methods run: r²SCAN) used 85 vCPU-minutes.", "Of these, the runs added for the analysis of the band edges (methods run: r²SCAN) used 47 vCPU-minutes.", "A calculation may also rest on runs that weren't added for it."]}}